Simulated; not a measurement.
{"material": "P-4m2 AlInP₂(100) [zincblende (110)] on P2₁2₁2₁ Rb₂Se₅(001)", "family": "junctions of semiconductors and insulators", "design": {"substrate": "Rb2Se5", "film": "AlInP2", "fit": 1}, "method": "Our DFT code. r²SCAN+rVV10 with PAW at 480 eV and a dipole correction, on two stoichiometric slabs that meet at one interface, in vacuum. A metal's slab is about 12 Å thick, and another's about 18 to 22 Å, or less in the densest crystals. The learned potential PET-MAD, with D3, thins the strained film, relaxes each slab's far face, and searches the placings of a few stored endings. It moves a magnetic metal, and some other magnets, only as a whole, and those thin as a usual metal does. For up to three pairs of endings, DFT then relaxes up to 6 Å on each side of the interface, with the rest of the film rigid, and the same atoms of each slab alone. The values are those of the pair with the highest work of separation less the cost of its two cuts, which is the potential's less what the bare slabs gain in DFT. Band edges are the unstrained bulk crystals' in HSE06, plus spin–orbit shifts from r²SCAN in VASP where an element is as heavy as Cu (in a magnet, only with Se, Br, Te or I). They are lined up by the atoms' potentials in each slab's middle, and followed to the interface along any field there. Where a metal's carriers enter r²SCAN's own bands, they are read just behind the relaxed atoms. The crystals were relaxed once beforehand in VASP's r²SCAN+rVV10, and PET-MAD ranked their faces.", "check_against_measurements": {"summary": "The valence offsets were compared with published measurements on 103 pairs, whatever face was measured, and the conduction offsets on 40, many of them derived from measured gaps. They were 0.91 and 0.93 eV off (root mean square). Half of the valence offsets were within 0.38 eV, but 19 missed by over 1 eV, and the worst by 3.9 eV. Sorted afterwards, those with a face that is said to be made neutral by a partly filled plane, or with a warning of a field, did no better than predicting no change, and those with a gap of over 6 eV were about 1.2 eV off. The work and the dipole are unchecked. About a fifth of the library was added after this comparison: most of its magnets, ordered alloys and semimetals, every crystal of over 24 atoms, and those with Pr, Nd or a noble gas.", "properties": {"valence offset": {"bar": "missed, with a mean error in a change of 0.92 eV, against a bar of 0.35 and 1.76 for predicting no change", "least_change_taken_as_resolved": "0.95 eV"}, "conduction offset": {"bar": "missed, with a mean error in a change of 0.70 eV, against a bar of 0.35 and 1.42 for predicting no change", "least_change_taken_as_resolved": "0.95 eV"}}}, "no_result": "The band edges of bulk Rb₂Se₅ couldn't be calculated, so no DFT was run on the interface. The electrons did not reach self-consistency.", "run_times": ["r²SCAN+rVV10 potentials and edges of a bulk crystal in our DFT code, 2 runs (4 to 28 atoms): 5 to 22 s each on 16 vCPUs (AMD EPYC).", "HSE06 band edges of a bulk crystal in our DFT code (28 atoms): 33 s on 60 vCPUs (AMD EPYC).", "HSE06 band edges of a bulk crystal in our DFT code (4 atoms): 7 s on 16 vCPUs (AMD EPYC).", "structure search with the learned potential PET-MAD and D3 (246 atoms): 1,072 s on 16 vCPUs (AMD EPYC)."]}